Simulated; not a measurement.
{"film": "amorphous Ga–Zn oxide (Ga:Zn = 1:5)", "defect": "one H in an oxygen vacancy", "series": "Single H atoms in oxygen vacancies in amorphous Ga–Zn oxide (Ga:Zn = 1:5), from site to site", "method": "Plane-wave PAW DFT in our DFT code, at the one k-point (¼, ¼, ¼) and at the film's own fixed lattice. r²SCAN found the structures, with the middle of a smooth cutoff at 330 eV in the searches and then at 540 eV. HSE06, DD-PBE0 and HISS are single points at those structures, at 510 eV. DD-PBE0 has 1/ε∞ = 0.288 of exact exchange, by the film's calculated ε∞, and HISS is a double range-separated hybrid. An even number of electrons was relaxed without spin, and then tested for a lower magnetic state in r²SCAN, but in the hybrids only at saddles with a narrow gap. \"HSE06, relaxed\" is no single point, but has each structure converged again in HSE06. At each charge DFT relaxed starting structures about the site, and for a full shell that stayed there a learned potential proposed more. The lowest form at the site was taken, which needn't be the lowest in the cell. Where hops were searched, it then settled, step by step, into any lower minimum that it reaches with its electrons kept, either over less than 0.2 eV or, if that minimum is no hop away, by a way no higher than its lowest hop. Values are for the settled form unless they say otherwise. Only forms with the H on metal were searched, and a hydroxyl beside trapped electrons may lie lower. Further electrons count as the defect's if a metal within 4.2 Å of the H has a good share of them, so their trap may be a new bond beside it. Some starts at −1 moved metals or an O by 1 to 3 Å to make room for one, and how fast such a form arises is unknown. The learned potential followed up only the first round of those starts, and only where that gave a new or lower form. A hop moves an O or H by over 1.5 Å to another site, or changes what an H is bonded to. It keeps any trapped electrons at every minimum and saddle on its way, and in r²SCAN has a barrier back of at least 0.15 eV. Its barrier is r²SCAN's highest saddle over the start, with no zero-point energy or correction for images. Where it has several, those within 0.1 eV of that one were tested too, and some lower ones, as where its prefactor is large. Its rate adds the waiting time over any of them that lengthens the wait by a quarter or more in some method. An untested one may still be the slowest. A rate is along that one way, and counts no time in any minimum but the start. A hop's end may fall further. A single hop may be undone, so these aren't the activation energies of diffusion. Climbing-image nudged elastic bands (NEBs) ran towards the likeliest neighbouring minima. A saddle was sought at each hump, and any that converged was relaxed down both sides, until saddles, or NEBs with no hump, joined the two ends, or a few rounds had run. The lowest hops found are given, with each sort of end in turn. Rates are from harmonic transition-state theory with quantum modes and no thermal expansion, times Skodje and Truhlar's tunnelling factor for a parabolic barrier. A prefactor is one saddle's rate divided by exp(−barrier/kT), so it includes the zero-point energy, which the barrier leaves out. Every method's rate has r²SCAN's prefactor, in which any other mode within 15 cm⁻¹ of zero counts as 15. The modes are the whole cell's, at the lower cutoff. Structures and charges are r²SCAN's. In, Ga and Zn count as bonded to O within 2.65, 2.35 and 2.5 Å, and to H within 2.45, 2.2 and 2.25. A bond to O is broken or made if it passes that by 0.15 Å on both sides. Coordinates are in Å from the O, the vacant site, the H or the middle of two H.", "film's_making": "The film is modelled by 7 cubic, periodic and stoichiometric cells of 150 atoms, with no surface and no hydrogen of their own. A learned potential cooled each from a melt, at 30 K/ps from 1,900 to 700 K, at no pressure. Most compositions were cooled more slowly, but those like this one then tend to crystallise. 1 more of this film's cells was dropped for beginning to crystallise. r²SCAN relaxed the cells to zero pressure, though a cube keeps a shear stress of about 1 GPa, and aged them: it put a vacancy (neutral, and +2) or a proton at each O, or a hydride beside each metal atom, relaxed, undid that and relaxed again, and kept any form that was over 0.04 eV lower with no O–O or metal–metal bond. A wider search can still find lower ones. A sputtered or ALD film isn't made so, and its structure may differ.", "known_errors": "At 34 sites r²SCAN's search was repeated with twice the effort and another seed. Of their 50 lowest barriers, 37 stayed within 0.05 eV. The rest moved by a median of 24%, and three several-fold, mostly as the defect began in another form. At the full cutoff and with opposite finite differences, 12 hops' r²SCAN prefactors moved by 0.08 of a decade (root mean square; 20%), but the harmonic approximation itself wasn't tested. Converged again in cells eight times as large, in r²SCAN at the lower cutoff, 61 barriers moved by 0.10 eV (root mean square; 12% of their mean), and most where the defect rearranges the film widely. Nine more had saddles whose filled level lay over r²SCAN's conduction edge or within 0.3 eV of it, and at least four of those ionised. Even with their electrons kept at the defect, the nine fell by 25% on average (17% in HSE06 at those structures), and two by over 75%. At the same structures, 31 r²SCAN barriers differed in VASP by 0.05 eV (root mean square; 6%). Against the RPA at the same structures, 36 barriers of defects with H were on average 12% lower in r²SCAN, and 7 to 8% in HSE06 and DD-PBE0, while HISS's scattered by 12%. For 24 of bare vacancies, the root mean square difference was 5% in HSE06 and DD-PBE0, 10% in r²SCAN and 14% in HISS.", "lab_check": "We found no measured barrier or rate that is known to be this defect's, so these values are unchecked. Models of films' anneals and transistors' drift that were built on like calculations have missed their tests against measurements.", "cell": {"atoms": "Ga12 Zn60 O78", "side_Å": 12.41, "film's_density_g/cm³": 5.27}, "site": "cell 3, site 119 (GaZn2), an O that was chosen at random, apart from its cell's others", "charges": [{"charge": "+1", "start": {"vacant_O_site_in_the_perfect_film": {"its_metals_(and_how_many_O_each_has)": "Ga at 1.80 Å (4 O), Zn at 1.89 Å (4 O), Zn at 1.98 Å (4 O)", "Bader_charge_e": -1.3, "electron's_potential_energy_over_the_mean_at_O_eV": 0.46}, "hydrogen_is": "H on metal", "hydrogen": [{"nearest_O_Å": 2.83, "its_metals": "Ga at 1.65 Å (3 O), Zn at 1.79 Å (3 O)", "Bader_charge_e": -0.45}]}, "search": "36 relaxations at neighbouring places, 24 NEBs and 30 saddles", "hops": [{"hop": "from H on metal to a hydroxyl", "saddles_on_the_way": 1, "H_moves_Å": [2.65], "film's_change": {"furthest_move": "Zn by 1.15 Å", "move_over_0.5_Å": "1 Zn and 2 O"}, "saddle": {"its_unstable_mode_moves_most": "H", "hydrogen": [{"nearest_O_Å": 1.415, "next_O_Å": 2.67, "between_those_O_Å": 3.09, "nearest_O's_metals": "Zn at 1.84 Å (3 O), Zn at 1.95 Å (4 O), Zn at 2.10 Å (4 O)", "its_metals": "Ga at 1.92 Å (3 O), Zn at 2.02 Å (3 O), Zn at 2.21 Å (3 O)", "Bader_charge_e": 0.0}], "atoms_within_3.5_Å_of_the_moving_H_xyz": "H 0.00 0.00 0.00; O 0.98 0.69 0.75; Ga -1.90 0.21 0.11; Zn -0.18 -1.05 -1.72; Zn 0.95 1.89 -0.65; Zn 0.22 0.47 2.53; O -1.78 0.05 1.99; O -2.48 1.98 -0.13; O 1.20 -2.50 -1.61; O 1.12 -0.11 -3.09; O 0.00 2.69 -1.99; Zn 2.92 1.36 1.20; O 3.01 1.58 -0.78", "imaginary_wavenumber_cm⁻¹": 1291}, "end": {"hydrogen_is": "a hydroxyl", "hydrogen": [{"nearest_O_Å": 0.969, "next_O_Å": 2.63, "between_those_O_Å": 2.99, "nearest_O's_metals": "Zn at 1.99 Å (2 O), Zn at 2.02 Å (4 O), Zn at 2.04 Å (4 O)", "Bader_charge_e": 0.56}], "trapped_electrons": {"of_the_highest_filled_level": "Ga with 3 O has 14% (and gains 0.61 e), Zn with 2 O has 10% (and gains 0.36 e), Zn with 3 O has 10% (and gains 0.31 e)", "closest_of_those_metals": "Ga–Zn at 2.50 Å, against 3.04 in the perfect film"}}, "end_over_the_start_eV": {"r²SCAN": 0.17, "HSE06": 0.12, "DD-PBE0": 0.13, "HISS": 0.21, "HSE06, relaxed": 0.12}, "barrier_eV": {"r²SCAN": 1.39, "HSE06": 1.42, "DD-PBE0": 1.47, "HISS": 1.63, "HSE06, relaxed": 1.42}, "barrier's_range_across_methods": {"eV": 0.24, "percent_of_their_mean": 17}, "zero-point_change_eV": -0.09, "rates": {"100 °C": {"prefactor_THz": 440.0, "log10_of_the_rate_per_second": {"r²SCAN": -4.1, "HSE06": -4.6, "DD-PBE0": -5.2, "HISS": -7.4, "HSE06, relaxed": -4.6}, "range_in_decades": 3.3, "H's_rate_over_D's": 4.2}, "250 °C": {"prefactor_THz": 130.0, "log10_of_the_rate_per_second": {"r²SCAN": 0.7, "HSE06": 0.4, "DD-PBE0": -0.1, "HISS": -1.6, "HSE06, relaxed": 0.4}, "range_in_decades": 2.4, "H's_rate_over_D's": 2.3}, "400 °C": {"prefactor_THz": 79.0, "log10_of_the_rate_per_second": {"r²SCAN": 3.5, "HSE06": 3.2, "DD-PBE0": 2.9, "HISS": 1.7, "HSE06, relaxed": 3.2}, "range_in_decades": 1.8, "H's_rate_over_D's": 1.8}}}, {"hop": "from H on metal to a hydroxyl", "saddles_on_the_way": 1, "H_moves_Å": [3.01], "film's_change": {"furthest_move": "O by 1.15 Å", "move_over_0.5_Å": "1 O and 1 Zn", "bonds_broken": "1 Ga–O"}, "saddle": {"its_unstable_mode_moves_most": "H", "hydrogen": [{"nearest_O_Å": 1.376, "next_O_Å": 2.58, "between_those_O_Å": 3.11, "nearest_O's_metals": "Zn at 1.94 Å (4 O), Zn at 1.94 Å (4 O), Zn at 2.07 Å (3 O)", "its_metals": "Zn at 1.76 Å (3 O), Ga at 1.82 Å (3 O)", "Bader_charge_e": -0.01}], "atoms_within_3.5_Å_of_the_moving_H_xyz": "H 0.00 0.00 0.00; O -0.30 -0.74 -1.12; Zn 1.54 -0.84 -0.17; Ga -0.44 0.50 1.70; Zn -2.12 -1.10 -0.59; O -2.07 -0.57 1.42; O -0.97 2.29 1.59; O 2.77 0.06 -1.46; O 1.49 2.86 -0.27; Zn -0.24 -1.17 -3.01; Zn -0.44 3.23 -0.04; Zn 2.17 2.38 1.34", "imaginary_wavenumber_cm⁻¹": 1261}, "end": {"hydrogen_is": "a hydroxyl", "hydrogen": [{"nearest_O_Å": 0.969, "next_O_Å": 2.51, "between_those_O_Å": 3.32, "nearest_O's_metals": "Zn at 1.96 Å (4 O), Zn at 1.97 Å (4 O)", "Bader_charge_e": 0.58}], "trapped_electrons": {"of_the_highest_filled_level": "Ga with 3 O has 17% (and gains 0.69 e), Zn with 2 O has 17% (and gains 0.50 e)", "closest_of_those_metals": "Ga–Zn at 2.55 Å, against 3.33 in the perfect film"}}, "end_over_the_start_eV": {"r²SCAN": -0.07, "HSE06": -0.15, "DD-PBE0": -0.11, "HISS": 0.0, "HSE06, relaxed": -0.16}, "barrier_eV": {"r²SCAN": 1.39, "HSE06": 1.41, "DD-PBE0": 1.46, "HISS": 1.6, "HSE06, relaxed": 1.41}, "barrier's_range_across_methods": {"eV": 0.21, "percent_of_their_mean": 14}, "zero-point_change_eV": -0.08, "rates": {"100 °C": {"prefactor_THz": 1400.0, "log10_of_the_rate_per_second": {"r²SCAN": -3.7, "HSE06": -3.9, "DD-PBE0": -4.6, "HISS": -6.5, "HSE06, relaxed": -3.9}, "range_in_decades": 2.8, "H's_rate_over_D's": 3.7}, "250 °C": {"prefactor_THz": 490.0, "log10_of_the_rate_per_second": {"r²SCAN": 1.3, "HSE06": 1.1, "DD-PBE0": 0.6, "HISS": -0.8, "HSE06, relaxed": 1.1}, "range_in_decades": 2.0, "H's_rate_over_D's": 2.1}, "400 °C": {"prefactor_THz": 340.0, "log10_of_the_rate_per_second": {"r²SCAN": 4.1, "HSE06": 4.0, "DD-PBE0": 3.6, "HISS": 2.5, "HSE06, relaxed": 4.0}, "range_in_decades": 1.6, "H's_rate_over_D's": 1.8}}}, {"hop": "H moves among the metals", "saddles_on_the_way": 1, "H_moves_Å": [2.87], "film's_change": {"furthest_move": "Zn by 1.04 Å", "move_over_0.5_Å": "2 Zn, 1 Ga and 1 O", "bonds_broken": "3 Zn–O", "bonds_made": "1 Ga–O and 1 Zn–O"}, "saddle": {"its_unstable_mode_moves_most": "H", "hydrogen": [{"nearest_O_Å": 2.533, "its_metals": "Zn at 1.70 Å (3 O), Ga at 2.18 Å (4 O)", "Bader_charge_e": -0.47}], "atoms_within_3.5_Å_of_the_moving_H_xyz": "H 0.00 0.00 0.00; Zn -0.03 1.67 -0.32; Ga -0.50 -0.15 2.12; O -0.19 1.67 1.90; Zn -1.59 -1.99 -0.51; O -1.63 -1.49 1.42; O 0.23 -2.43 -1.08; O 1.91 2.05 -0.13; Zn 1.95 -2.01 -0.47; O -2.94 0.75 0.21; Zn 1.87 1.85 1.74; O -1.39 2.74 -1.46", "imaginary_wavenumber_cm⁻¹": 168}, "end": {"hydrogen_is": "H on metal", "hydrogen": [{"nearest_O_Å": 2.618, "its_metals": "Zn at 1.65 Å (3 O), Zn at 1.88 Å (4 O)", "Bader_charge_e": -0.44}]}, "end_over_the_start_eV": {"r²SCAN": 1.74, "HSE06": 1.8, "DD-PBE0": 1.8, "HISS": 1.84, "HSE06, relaxed": 1.79}, "barrier_eV": {"r²SCAN": 2.08, "HSE06": 2.08, "DD-PBE0": 2.1, "HISS": 2.2, "HSE06, relaxed": 2.08}, "barrier's_range_across_methods": {"eV": 0.12, "percent_of_their_mean": 5}, "zero-point_change_eV": -0.04, "rates": {"100 °C": {"prefactor_THz": 110.0, "log10_of_the_rate_per_second": {"r²SCAN": -14.1, "HSE06": -14.1, "DD-PBE0": -14.4, "HISS": -15.6, "HSE06, relaxed": -14.1}, "range_in_decades": 1.6, "H's_rate_over_D's": 1.4}, "250 °C": {"prefactor_THz": 92.0, "log10_of_the_rate_per_second": {"r²SCAN": -6.1, "HSE06": -6.1, "DD-PBE0": -6.3, "HISS": -7.2, "HSE06, relaxed": -6.1}, "range_in_decades": 1.1, "H's_rate_over_D's": 1.3}, "400 °C": {"prefactor_THz": 85.0, "log10_of_the_rate_per_second": {"r²SCAN": -1.7, "HSE06": -1.7, "DD-PBE0": -1.8, "HISS": -2.5, "HSE06, relaxed": -1.7}, "range_in_decades": 0.9, "H's_rate_over_D's": 1.2}}}]}], "note_on_the_runs": "A run of rough relaxations has up to four, with the time of all and the steps of the longest.", "run_times": ["rough r²SCAN relaxations of a search, in our DFT code, 9 runs (150 atoms): 315 to 945 s each on 4 vCPUs (AMD EPYC, Intel Xeon).", "rough r²SCAN bands, with their saddles and descents, in our DFT code, 16 runs (150 atoms): 68 to 2,487 s each on 8 vCPUs (AMD EPYC, Intel Xeon).", "rough r²SCAN bands, with their saddles and descents, in our DFT code, 8 runs (150 atoms): 423 to 1,408 s each on 4 vCPUs (AMD EPYC, Intel Xeon).", "r²SCAN saddle search and single point, in our DFT code, 3 runs (150 atoms): 160 to 185 s each on 8 vCPUs (AMD EPYC).", "single points in HSE06, DD-PBE0, HISS, with the search for lower states, in our DFT code, 6 runs (150 atoms): 36 to 60 s each on one H100.", "HSE06 saddle search and single point, in our DFT code, 3 runs (150 atoms): 27 to 29 s each on one H100.", "r²SCAN relaxation and single point, in our DFT code, 3 runs (150 atoms): 127 to 170 s each on 8 vCPUs (AMD EPYC).", "HSE06 relaxation and single point, in our DFT code, 3 runs (150 atoms): 24 to 26 s each on one H100.", "the whole cell's rough r²SCAN force constants, by finite differences, in our DFT code, 4 runs (150 atoms): 161 to 174 s each on one H100."]}